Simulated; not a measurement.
{"series": "Adsorption of the compounds MCl5 on bare monoclinic HfO₂(-111)", "what_changes": "the central atom M", "about": "These values are gathered from the members' own records, and the series may have further members that aren't given here. A pair of members is compared in the methods that have both. The methods disagree on it if two put it in opposite orders, each by more than any stated margin, and it's otherwise too close to tell if one is within that margin. Signs are counted likewise. A percentage is null where the mean size is within the margin. Agreement between methods doesn't show that they're right.", "quantities": [{"quantity": "adsorption energy, in eV", "methods_and_checks": ["Plane-wave PAW DFT, with one adsorbate in a periodic slab's cell. A learned potential proposed the poses, r²SCAN+rVV10 relaxed the best, and the other functionals took its lowest structure, which they relaxed again on metals and left as it was elsewhere, so another form may be lower in them. Each value is for the lowest structure found in which the adsorbate stays whole, counted from the clean slab and the free adsorbate, and is negative for binding. A member that reacted in every start, or in effect in its lowest structure, is missing. Reactions weren't searched for and no barrier was calculated, so a member with no remark on a lower product may be only metastable too. Members can also differ in their cell, as each one's coverage shows, and unlike surfaces in their slab's thickness and in how fully they're ended."], "members": [{"member": "NbCl5", "note": "0.8 per nm²; Nb bonded to the surface's O at 1.86 Å; the search also met a lower product of a reaction, at -3.68 eV in r²SCAN+rVV10; its class is unchecked against measurements", "r²SCAN+rVV10": -3.42, "rev-vdW-DF2": -2.89, "RPBE-D3": -2.72, "HSE06-D3": -3.7, "ωB97M-V": -3.67}, {"member": "MoCl5", "note": "0.8 per nm²; Mo bonded to the surface's O at 1.80 Å; the search also met a lower product of a reaction, at -4.79 eV in r²SCAN+rVV10; its class is unchecked against measurements", "r²SCAN+rVV10": -3.59, "rev-vdW-DF2": -3.02, "RPBE-D3": -2.89, "HSE06-D3": -3.81, "ωB97M-V": -3.83}, {"member": "TaCl5", "note": "0.8 per nm²; Ta bonded to the surface's O at 1.88 Å; its class is unchecked against measurements", "r²SCAN+rVV10": -3.5, "rev-vdW-DF2": -2.95, "RPBE-D3": -2.76, "HSE06-D3": -3.79, "ωB97M-V": -3.74}, {"member": "WCl5", "note": "0.8 per nm²; W bonded to the surface's O at 1.82 Å; its class is unchecked against measurements", "r²SCAN+rVV10": -3.73, "rev-vdW-DF2": -3.16, "RPBE-D3": -2.97, "HSE06-D3": -3.99, "ωB97M-V": -3.99}], "agreement": {"margin": 0.05, "all methods": {"on_each_member's_sign": {"agree": 4, "disagree": 0}, "on_each_pair's_order": {"agree": 4, "disagree": 0, "too_close_to_tell": 2}}, "rev-vdW-DF2 against r²SCAN+rVV10": {"on_each_member's_sign": {"agree": 4, "disagree": 0}, "on_each_pair's_order": {"agree": 6, "disagree": 0}, "mean_difference": 0.555, "mean_absolute_difference_as_percent_of_the_mean_size": 15.6, "mean_absolute_difference_in_changes_between_members_as_percent_of_their_mean_size": 13.7}, "RPBE-D3 against r²SCAN+rVV10": {"on_each_member's_sign": {"agree": 4, "disagree": 0}, "on_each_pair's_order": {"agree": 5, "disagree": 0, "too_close_to_tell": 1}, "mean_difference": 0.725, "mean_absolute_difference_as_percent_of_the_mean_size": 20.4, "mean_absolute_difference_in_changes_between_members_as_percent_of_their_mean_size": 21.6}, "HSE06-D3 against r²SCAN+rVV10": {"on_each_member's_sign": {"agree": 4, "disagree": 0}, "on_each_pair's_order": {"agree": 5, "disagree": 0, "too_close_to_tell": 1}, "mean_difference": -0.263, "mean_absolute_difference_as_percent_of_the_mean_size": 7.4, "mean_absolute_difference_in_changes_between_members_as_percent_of_their_mean_size": 22.5}, "ωB97M-V against r²SCAN+rVV10": {"on_each_member's_sign": {"agree": 4, "disagree": 0}, "on_each_pair's_order": {"agree": 6, "disagree": 0}, "mean_difference": -0.248, "mean_absolute_difference_as_percent_of_the_mean_size": 7.0, "mean_absolute_difference_in_changes_between_members_as_percent_of_their_mean_size": 6.9}}}]}